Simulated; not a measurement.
{"material": "amorphous Si₆₅Sr₁₈Mg₁₇ oxynitride with 10% N", "family": "silicate, aluminate and oxynitride glasses", "design": {"Al": 0, "Mg": 17, "Sr": 18, "La": 0, "Y": 0, "Sc": 0, "Ta": 0, "Ti": 0, "nitrogen": 10}, "nominal_atomic_percent": {"Si": 25.28, "Sr": 7.0, "Mg": 6.61, "O": 55.0, "N": 6.11}, "method": "One small cell of this glass, which a learned potential quenched from the melt. r²SCAN in the DFT code relaxed the atoms without spin, in a cell whose volume the potential had set, and HSE06 was run on the result. A gap lies between a cell's highest filled and lowest empty levels at Γ, so tail and defect states count. The formation energy is from the elements' crystals and O₂ and N₂ molecules, with no correction. The quench is many orders of magnitude faster than any real melt's, and the glass has no hydrogen or pores, so a deposited film may be denser or lighter. This composition may crystallise, unmix or lose nitrogen when it is really melted.", "check_against_measurements": "None of these values has been checked against measurements.", "atoms_in_the_cell": {"Mg": 5, "N": 4, "O": 45, "Si": 20, "Sr": 6}, "shows_crystalline_order": false, "formation_energy_ev_per_atom": -2.829, "r2scan_gap_ev": 3.931, "hse06_gap_ev": 4.869, "relaxation": {"converged": true, "steps": 8, "energy_change_ev": -0.107, "largest_force_left_ev_per_angstrom": 0.042}, "structure_from_the_learned_potential": {"cubic_cell_side_angstrom": 10.361, "positions_angstrom": {"Mg": [[1.13, 9.055, 9.576], [0.25, 0.206, 7.305], [3.726, 2.141, 10.175], [2.688, 5.831, 5.447], [0.625, 2.86, 9.513]], "N": [[3.702, 9.116, 3.103], [0.494, 0.665, 9.887], [4.979, 0.733, 4.573], [9.093, 9.711, 8.4]], "O": [[9.166, 2.139, 8.679], [1.04, 8.28, 3.254], [0.039, 0.558, 2.197], [4.512, 8.766, 8.162], [10.145, 0.191, 5.388], [0.969, 5.704, 4.268], [2.098, 2.087, 1.072], [1.329, 1.849, 6.464], [1.984, 9.633, 1.108], [4.081, 6.685, 9.767], [9.557, 3.421, 1.855], [0.067, 2.592, 4.247], [2.602, 7.126, 1.517], [9.201, 7.323, 4.477], [3.987, 2.214, 6.701], [4.829, 0.55, 9.733], [10.242, 4.76, 9.56], [5.153, 7.302, 1.849], [2.207, 4.249, 6.422], [3.261, 9.296, 5.729], [9.9, 6.308, 1.287], [8.039, 4.996, 7.552], [8.213, 3.873, 4.241], [8.168, 1.517, 3.05], [5.161, 2.644, 1.144], [7.662, 7.626, 7.124], [1.704, 9.36, 7.769], [5.617, 3.974, 3.479], [6.155, 8.089, 4.064], [2.179, 0.794, 4.149], [8.583, 7.129, 9.548], [3.128, 7.02, 7.195], [6.635, 4.913, 1.234], [1.182, 7.644, 5.803], [6.357, 2.77, 5.764], [6.61, 5.48, 5.47], [8.282, 0.772, 0.479], [0.884, 7.219, 9.486], [8.056, 9.406, 2.434], [3.993, 4.932, 1.465], [6.715, 9.07, 9.201], [5.598, 6.242, 7.762], [5.918, 0.499, 7.219], [3.86, 6.584, 4.154], [2.44, 2.82, 8.704]], "Si": [[1.192, 0.759, 1.042], [2.565, 2.843, 7.086], [8.795, 0.373, 2.006], [9.092, 2.868, 3.258], [2.33, 8.406, 6.672], [5.294, 1.513, 6.016], [5.49, 10.009, 8.59], [6.63, 4.009, 4.747], [0.842, 1.294, 4.93], [4.742, 7.713, 3.479], [4.389, 7.168, 8.256], [5.415, 4.077, 1.832], [0.421, 7.246, 4.375], [2.31, 8.538, 2.306], [7.023, 6.069, 6.967], [3.556, 10.239, 4.434], [9.207, 0.698, 9.451], [4.026, 6.5, 1.001], [10.051, 6.35, 10.051], [8.08, 8.38, 8.59]], "Sr": [[1.256, 4.755, 2.021], [7.809, 6.903, 2.416], [5.706, 0.356, 1.952], [7.877, 9.333, 5.115], [10.019, 4.485, 6.161], [7.945, 3.993, 9.805]]}}, "structure_relaxed_by_dft": {"cubic_cell_side_angstrom": 10.361, "positions_angstrom": {"Mg": [[1.112, 9.048, 9.551], [0.254, 0.179, 7.29], [3.711, 2.107, 10.205], [2.702, 5.813, 5.424], [0.575, 2.868, 9.426]], "N": [[3.703, 9.134, 3.099], [0.511, 0.702, 9.866], [4.978, 0.719, 4.606], [9.117, 9.688, 8.406]], "O": [[9.15, 2.128, 8.659], [1.051, 8.275, 3.258], [0.033, 0.573, 2.174], [4.509, 8.769, 8.167], [10.155, 0.172, 5.384], [0.999, 5.696, 4.216], [2.164, 2.029, 1.134], [1.306, 1.847, 6.508], [1.948, 9.607, 1.09], [4.121, 6.681, 9.782], [9.568, 3.468, 1.894], [0.067, 2.589, 4.272], [2.619, 7.133, 1.515], [9.224, 7.288, 4.465], [3.972, 2.237, 6.703], [4.829, 0.528, 9.764], [10.223, 4.753, 9.543], [5.171, 7.307, 1.869], [2.179, 4.259, 6.439], [3.229, 9.257, 5.707], [9.925, 6.333, 1.255], [8.006, 5.005, 7.555], [8.212, 3.87, 4.265], [8.177, 1.536, 3.055], [5.161, 2.652, 1.147], [7.641, 7.627, 7.105], [1.701, 9.354, 7.754], [5.626, 3.955, 3.481], [6.162, 8.151, 4.065], [2.192, 0.827, 4.207], [8.589, 7.109, 9.514], [3.124, 7.01, 7.204], [6.645, 4.917, 1.245], [1.173, 7.576, 5.813], [6.341, 2.776, 5.78], [6.596, 5.485, 5.459], [8.302, 0.792, 0.471], [0.893, 7.207, 9.427], [8.05, 9.432, 2.431], [3.998, 4.941, 1.476], [6.727, 9.072, 9.198], [5.576, 6.224, 7.75], [5.893, 0.523, 7.255], [3.886, 6.595, 4.17], [2.436, 2.823, 8.726]], "Si": [[1.194, 0.759, 1.029], [2.547, 2.854, 7.108], [8.788, 0.396, 2.004], [9.104, 2.883, 3.275], [2.308, 8.375, 6.672], [5.281, 1.522, 6.036], [5.491, 10.002, 8.611], [6.628, 4.007, 4.755], [0.838, 1.302, 4.961], [4.761, 7.727, 3.492], [4.38, 7.168, 8.262], [5.423, 4.084, 1.836], [0.44, 7.226, 4.356], [2.309, 8.542, 2.296], [6.998, 6.071, 6.956], [3.55, 10.237, 4.451], [9.218, 0.691, 9.438], [4.046, 6.51, 1.018], [10.064, 6.349, 10.013], [8.085, 8.368, 8.575]], "Sr": [[1.255, 4.745, 1.977], [7.835, 6.925, 2.339], [5.697, 0.355, 2.014], [7.921, 9.316, 5.091], [9.997, 4.594, 6.179], [7.89, 3.952, 9.797]]}}, "run_times": ["a learned potential's quench at 7 K/ps in LAMMPS, 4 melts to a run, 4 runs (396 to 399 atoms): 3,921 to 5,937 s each on 4 vCPUs (AMD EPYC).", "a learned potential's quench of 6 small cells in LAMMPS (77 atoms): 370 s on 4 vCPUs (AMD EPYC).", "r²SCAN relaxation, 6 runs (75 to 82 atoms): 22 to 45 s each on 16 vCPUs (AMD EPYC, Intel Xeon).", "r²SCAN single point, 6 runs (75 to 82 atoms): 6 to 12 s each on 16 vCPUs (AMD EPYC, Intel Xeon).", "HSE06 single point, 6 runs (75 to 82 atoms): 16 to 22 s each on 16 vCPUs (AMD EPYC, Intel Xeon)."]}